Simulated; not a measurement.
{"formula": "Li3CmTe3", "space_group": "R-3", "property": "magnetic ground state among collinear orders", "method": {"name": "r²SCAN+rVV10", "program": "dft", "known_error": "On compounds of Ce, Yb and the actinides in our tests, it told rightly whether a magnet has a net moment or is an antiferromagnet in 29 of 41, and gave moments to 30 of 43 that have no magnetic order."}, "notes": ["The moments are spins alone, and a site's is that within a sphere whose radius is about 0.4 of its atom's shortest bond.", "The values with spin–orbit coupling rest on a further run, with no atom moved and the spins started along c. All the others leave it out.", "Nearly all the compounds of Cm from which the hull is built are copies of like elements' compounds, so a missing competing phase is likelier than usual.", "The gap in r²SCAN+rVV10 is typically 20 to 30% too narrow, by our tests.", "With spin–orbit coupling a gap in r²SCAN+rVV10 is usually too narrow, so it needn't be nearer the real one than the gap without."], "caution": "Some of these results are doubtful; see the notes after them.", "values": {"magnetic_order": "antiferromagnetic", "kind_of_order_is_decided_in_this_method": true, "net_moment_μB_per_formula_unit": 0.0, "site_moments_μB": {"Cm": [6.83, -6.83]}, "with_spin_orbit": {"sizes_of_spin_moments_μB": {"Cm": 6.67}}, "without_it_on_the_same_k_points": {"sizes_of_spin_moments_μB": {"Cm": 6.83}}, "list_of_orders": [{"order": "the ground state's order (spins opposed in all of the Cm–Cm pairs at 4.55 Å and all at 7.26 Å)", "energy_meV_per_magnetic_atom": -5.6}, {"order": "spins opposed in all of the Cm–Cm pairs at 4.55 Å and none at 7.26 Å", "energy_meV_per_magnetic_atom": -5.4}, {"order": "spins opposed in 2/3 of the Cm–Cm pairs at 4.55 Å and none at 7.26 Å", "energy_meV_per_magnetic_atom": -3.9}, {"order": "spins opposed in 2/3 of the Cm–Cm pairs at 4.55 Å and all at 7.26 Å", "energy_meV_per_magnetic_atom": -3.8}, {"order": "parallel spins", "energy_meV_per_magnetic_atom": 0}]}, "structure": {"cell": {"a": 7.888, "c": 21.867}, "sites": [["Li", "18f", 0.0058, 0.317, 0.1223], ["Cm", "6c", 0, 0, 0.3341], ["Te", "18f", 0.0032, 0.3527, 0.9177]], "relaxed_in": "r²SCAN+rVV10", "starting_structure": "a guess, made by putting other elements into another crystal's structure, with its cell estimated from like compounds, by learned potentials and a fit to DFT's volumes"}, "ground_state": {"method": "r²SCAN+rVV10", "program": "dft", "energy_above_hull_meV_per_atom": 25}, "notes_on_the_results": {"notes": ["By their coarse meshes of k-points, the list's energies can be several meV off.", "Spins are opposed in all of the Cm–Cm pairs at 4.55 Å. The spins form alternating (101) layers, 2.2 to 4.4 Å apart.", "This is the lowest state found from eight collinear starts. The list's distances and energies, per Cm, are from rougher runs with fewer k-points, on the structure relaxed from parallel spins. With the full k-points, and relaxed only where that promised a gain, this state lies 5.3 meV per Cm below parallel spins. Relaxing this order promised next to no gain, so its structure is the one to which the parallel start relaxed. The list leaves out further states, from −2.0 up."]}}